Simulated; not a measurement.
{"material": "amorphous Sr₅₁Si₃₉Sc₁₀ oxynitride with 32% N", "family": "silicate, aluminate and oxynitride glasses", "design": {"Al": 0, "Mg": 0, "Sr": 51, "La": 0, "Y": 0, "Sc": 10, "Ta": 0, "Ti": 0, "nitrogen": 32}, "nominal_atomic_percent": {"Sr": 22.75, "Si": 17.4, "Sc": 4.46, "O": 37.66, "N": 17.72}, "method": "One small cell of this glass, which a learned potential quenched from the melt. r²SCAN in the DFT code relaxed the atoms without spin, in a cell whose volume the potential had set, and HSE06 was run on the result. A gap lies between a cell's highest filled and lowest empty levels at Γ, so tail and defect states count. The formation energy is from the elements' crystals and O₂ and N₂ molecules, with no correction. The quench is many orders of magnitude faster than any real melt's, and the glass has no hydrogen or pores, so a deposited film may be denser or lighter. This composition may crystallise, unmix or lose nitrogen when it is really melted.", "check_against_measurements": "None of these values has been checked against measurements.", "atoms_in_the_cell": {"N": 14, "O": 31, "Sc": 4, "Si": 14, "Sr": 18}, "shows_crystalline_order": false, "formation_energy_ev_per_atom": -2.559, "r2scan_gap_ev": 2.819, "hse06_gap_ev": 3.633, "relaxation": {"converged": true, "steps": 7, "energy_change_ev": -0.154, "largest_force_left_ev_per_angstrom": 0.032}, "structure_from_the_learned_potential": {"cubic_cell_side_angstrom": 10.715, "positions_angstrom": {"N": [[5.6, 10.313, 0.198], [4.262, 6.696, 7.614], [0.094, 10.563, 8.799], [6.833, 7.015, 8.566], [0.951, 8.984, 5.575], [0.981, 3.536, 0.222], [6.862, 4.259, 8.921], [0.044, 6.518, 4.426], [1.176, 6.989, 1.817], [5.769, 8.329, 2.367], [10.069, 8.898, 2.994], [1.242, 4.244, 2.974], [4.257, 0.296, 2.223], [9.318, 5.626, 7.706]], "O": [[5.653, 9.233, 7.318], [8.996, 8.337, 5.463], [1.555, 5.992, 7.683], [3.38, 1.31, 10.439], [3.076, 0.659, 7.164], [1.479, 1.777, 4.195], [2.417, 7.643, 9.534], [9.087, 0.092, 0.213], [9.52, 8.371, 9.982], [9.417, 3.744, 5.176], [5.403, 2.448, 1.155], [0.726, 9.573, 0.645], [4.293, 6.112, 3.279], [7.024, 5.953, 2.893], [7.16, 3.342, 6.333], [6.157, 7.069, 5.799], [2.139, 4.206, 5.53], [3.714, 3.091, 3.691], [4.88, 2.974, 7.413], [9.654, 2.643, 1.769], [6.794, 0.052, 2.797], [3.37, 5.186, 9.569], [7.132, 2.935, 3.814], [8.489, 5.68, 10.363], [5.23, 0.692, 5.117], [8.616, 1.174, 5.212], [5.314, 6.036, 0.865], [6.767, 1.447, 8.21], [2.103, 9.368, 2.679], [0.323, 2.903, 7.67], [9.948, 5.211, 1.954]], "Sc": [[5.0, 0.798, 7.038], [0.068, 4.515, 6.651], [5.406, 5.71, 9.49], [5.435, 1.707, 3.361]], "Si": [[8.146, 2.721, 5.122], [5.733, 7.539, 7.313], [5.611, 6.647, 2.459], [8.003, 5.66, 8.771], [10.216, 9.853, 10.203], [6.484, 3.025, 7.834], [2.106, 3.293, 4.168], [2.888, 6.43, 8.544], [5.667, 9.944, 1.9], [4.706, 1.011, 0.648], [0.481, 5.874, 2.924], [0.136, 3.741, 1.658], [0.769, 8.642, 2.106], [10.427, 8.286, 4.598]], "Sr": [[3.419, 7.998, 1.078], [9.069, 0.56, 2.719], [3.435, 4.307, 1.389], [7.512, 4.028, 1.433], [2.422, 6.863, 5.326], [2.864, 10.496, 4.668], [4.926, 4.637, 5.38], [8.426, 7.47, 1.382], [9.786, 2.226, 9.637], [2.582, 2.942, 8.599], [0.251, 5.958, 10.145], [6.867, 9.4, 4.924], [10.309, 8.03, 7.574], [2.521, 10.035, 9.009], [8.281, 5.976, 5.182], [0.146, 0.812, 6.364], [1.799, 1.001, 1.637], [7.272, 9.829, 9.239]]}}, "structure_relaxed_by_dft": {"cubic_cell_side_angstrom": 10.715, "positions_angstrom": {"N": [[5.625, 10.333, 0.233], [4.275, 6.731, 7.645], [0.033, 10.526, 8.784], [6.831, 7.049, 8.6], [1.005, 8.94, 5.561], [1.028, 3.538, 0.187], [6.822, 4.304, 8.865], [0.039, 6.509, 4.405], [1.163, 6.998, 1.79], [5.733, 8.34, 2.394], [10.098, 8.934, 3.008], [1.254, 4.236, 2.94], [4.266, 0.335, 2.249], [9.313, 5.616, 7.708]], "O": [[5.672, 9.272, 7.316], [9.029, 8.339, 5.468], [1.57, 5.938, 7.665], [3.388, 1.289, 10.446], [3.084, 0.639, 7.16], [1.481, 1.771, 4.171], [2.345, 7.66, 9.475], [9.078, 0.04, 0.245], [9.549, 8.333, 10.009], [9.407, 3.7, 5.223], [5.404, 2.469, 1.148], [0.749, 9.579, 0.628], [4.303, 6.114, 3.334], [7.028, 5.985, 2.892], [7.105, 3.334, 6.311], [6.183, 7.106, 5.824], [2.163, 4.177, 5.512], [3.717, 3.082, 3.653], [4.855, 2.919, 7.441], [9.703, 2.614, 1.716], [6.783, 0.057, 2.831], [3.371, 5.221, 9.583], [7.152, 2.909, 3.794], [8.452, 5.666, 10.376], [5.218, 0.69, 5.127], [8.577, 1.151, 5.243], [5.281, 6.078, 0.887], [6.806, 1.46, 8.209], [2.136, 9.365, 2.656], [0.329, 2.903, 7.675], [9.971, 5.192, 1.895]], "Sc": [[5.003, 0.771, 7.048], [0.043, 4.506, 6.657], [5.41, 5.741, 9.481], [5.419, 1.7, 3.377]], "Si": [[8.122, 2.701, 5.131], [5.75, 7.574, 7.327], [5.595, 6.65, 2.486], [8.001, 5.67, 8.775], [10.203, 9.826, 10.214], [6.461, 3.021, 7.832], [2.115, 3.285, 4.147], [2.872, 6.432, 8.537], [5.656, 9.956, 1.931], [4.713, 1.027, 0.664], [0.473, 5.867, 2.902], [0.162, 3.732, 1.601], [0.784, 8.654, 2.103], [10.459, 8.284, 4.604]], "Sr": [[3.417, 8.027, 1.029], [9.06, 0.579, 2.731], [3.413, 4.351, 1.374], [7.52, 4.015, 1.464], [2.426, 6.848, 5.302], [2.877, 10.473, 4.679], [4.888, 4.588, 5.419], [8.417, 7.499, 1.353], [9.789, 2.19, 9.64], [2.577, 2.961, 8.621], [0.231, 5.955, 10.139], [6.902, 9.428, 4.955], [10.337, 8.046, 7.577], [2.465, 10.041, 8.977], [8.276, 5.976, 5.173], [0.128, 0.827, 6.362], [1.827, 0.968, 1.661], [7.281, 9.872, 9.243]]}}, "run_times": ["a learned potential's quench at 7 K/ps in LAMMPS, 4 melts to a run, 4 runs (397 to 403 atoms): 4,090 to 4,182 s each on 4 vCPUs (AMD EPYC).", "a learned potential's quench of 6 small cells in LAMMPS (81 atoms): 199 s on 4 vCPUs (AMD EPYC).", "r²SCAN relaxation, 6 runs (78 to 83 atoms): 33 to 130 s each on 16 vCPUs (AMD EPYC, Intel Xeon).", "r²SCAN single point, 6 runs (78 to 83 atoms): 6 to 14 s each on 16 vCPUs (AMD EPYC, Intel Xeon).", "HSE06 single point, 6 runs (78 to 83 atoms): 15 to 28 s each on 16 vCPUs (AMD EPYC, Intel Xeon)."]}